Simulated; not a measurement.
{"formula": "Sc3P2Se", "space_group": "P6_3/mmc", "property": "orbital make-up of the electronic states", "method": {"name": "r²SCAN, with Löwdin's projections of the states", "program": "our DFT code", "known_error": "In our tests on 61 crystals, our DFT code and VASP agreed within 0.05 eV on a centre and 1 point on a share nine times in ten, but another choice of orbitals often changes a share by 10 to 60% of itself, and typically moves a centre by 0.1 eV, or by 0.3 for an early metal's d and 0.7 for a metal's p."}, "notes": ["Our DFT code projects the states on free atoms' orbitals, made orthogonal by Löwdin's method, and our own script averages over energy, so counts and shares are approximate.", "A shell's centre is the mean energy of the middle 80% of its filled states, over all its element's atoms, and its marks are the means around their 10% and 90% points. Its count includes its share of the bonds, so a formally empty shell has one too.", "Energies are from the Fermi level, and states are counted down to −17 eV. A shell may have gaps between its marks, so its centre is a mean and needn't be a level. Weight in a distant band can pull a mark far out, and the centre too.", "Densities of states are of both spins, and are converged to about 5%, except beside narrow peaks and in dips. Those at the Fermi level are averaged over about 0.1 eV, so beside a steep edge they take in its tail.", "The rest of the states lies in shells that aren't named, such as most elements' outer s, or in no orbital, as between the atoms. Most metals' empty p shells aren't projected on, so their neighbours' counts and shares take in part of that weight.", "The d shell of Sc is wide enough to take in part of the neighbours' states, so its weight in the filled states and at the Fermi level can be too high.", "These states are calculated without spin–orbit coupling, which would split Se 4p."], "caution": "The crystal's structure or ground state is in some doubt; see the notes after the results.", "structure": {"cell": {"a": 3.781, "c": 18.774}, "sites": [["Sc", "2a", 0, 0, 0], ["Sc", "4f", "1/3", "2/3", 0.1553], ["P", "4f", "1/3", "2/3", 0.5814], ["Se", "2b", 0, 0, 0.25]], "relaxed_in": "r²SCAN", "starting_structure": "a guess, made by putting other elements into another crystal's structure, and relaxing or resizing it with learned potentials"}, "values": {"filled_shells": {"Sc 3d": {"electrons_per_atom": 1.8, "centre_eV": -3.19, "lower_mark_eV": null, "upper_mark_eV": -0.6}, "P 3p": {"electrons_per_atom": 4.1, "centre_eV": -3.32, "lower_mark_eV": -4.9, "upper_mark_eV": -2.3}, "Se 4p": {"electrons_per_atom": 4.8, "centre_eV": -4.39, "lower_mark_eV": -5.7, "upper_mark_eV": -2.9}}, "states_at_the_fermi_level_per_eV_per_atom": 0.25, "mean_states_per_eV_per_atom_in_ranges_from_the_fermi_level": {"−1.5 to 0 eV": 0.13, "−0.3 to 0 eV": 0.22, "0 to 0.3 eV": 0.32, "0 to 1.5 eV": 0.59}, "shares_at_the_fermi_level_percent": {"Sc 3d": 87, "P 3p": 5, "Se 4p": 2, "the rest": 6}, "states_at_the_fermi_level_per_eV_per_atom_of_its_element": {"Sc 3d": 0.44, "P 3p": 0.035, "Se 4p": 0.03}}, "ground_state": {"method": "r²SCAN", "program": "our DFT code", "energy_above_hull_meV_per_atom": 0, "magnetic_order": "none"}, "notes_on_the_results": {"notes": ["Part of Sc 3d lies far down, among the s bands, which pull its lower mark down to −8.0 eV, so that isn't given as a value.", "Within 1.5 eV of the Fermi level the density of states, per eV and atom and averaged over about 0.1 eV, is highest (0.97) at the upper end of that range. Within 1.5 eV of the Fermi level it is lowest (0.035) at −1.10 eV.", "The remaining notes are on the crystal's structure and ground state.", "Learned potentials relaxed some other structures of this formula and put them higher, and DFT didn't calculate them, so one may still be lower."]}, "run_times": {"this_property": ["Our DFT code, r²SCAN single point with density of states (12 atoms, 363 k-points, 1,600-point k-mesh for the density of states): 17 s on 16 vCPUs (AMD EPYC)."]}}